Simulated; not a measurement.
{"material": "P6₃/mmc Ti(10-11) on P6₃/mmc MoS₂(0001)", "family": "metals on semiconductors and insulators", "design": {"substrate": "MoS2", "film": "Ti", "fit": 1}, "method": "One abrupt interface between two stoichiometric slabs in vacuum, at 0 K, with the film strained to the substrate. Indices are on the axes of each space group's standard setting. Each crystal was relaxed beforehand in r²SCAN+rVV10 in VASP. The learned potential PET-MAD ranked its faces and endings, and with D3 chose the arrangement, and but for magnetic metals and some other magnets set the film's thinning and inner displacements and each slab's far face, which DFT holds as they are. r²SCAN+rVV10 in our DFT code (PAW, 480 eV, dipole correction) relaxed up to 6 Å on each side of the interface, and the same atoms of each slab alone, for up to three pairs of endings. The values are those of the pair with the highest work of separation less the cost of its two cuts, which is the potential's less what the bare slabs gain in DFT. Band edges are those of the unstrained bulk crystals in HSE06, plus any spin–orbit shift from r²SCAN in VASP, lined up by the atoms' potentials in each slab's middle, and followed to the interface along any field there.", "check_against_measurements": {"summary": "The barriers were compared with published measurements on 249 pairs, whatever face was measured and with a pair's two barriers related by its measured gap, and were 0.45 eV off for electrons and 0.53 for holes (root mean square), with the largest misses on wide gaps. Their differences between two substrates under one metal beat predicting none, though for electrons only narrowly without the gaps of over 5 eV, but those between two metals on one substrate didn't: they were 0.44 eV off against 0.38, though 70% of those measured at 0.2 eV or more had the right sign. The works were compared with those of 62 pairs, mostly from liquid drops on ceramics or glass and then raised by 28% (the median by which the solid metals' calculated surface energies exceed their liquids' measured surface tensions), and were 0.76 J/m² too high on average, most of all on nitrides, SiC and diamond, and their differences were worse than predicting none (1.04 against 0.54 J/m²). The dipole is unchecked. Where two metals' barriers were calculated to differ by 0.65 eV or more, the measured difference was typically a third of that, so a ranking of metals is the calculation's, and may not hold in real contacts. The 25 electron barriers that were calculated at 0.6 eV or less, with 1.5 eV or more for holes, were 0.5 eV too low on average. About a fifth of the library was added after this comparison: most of its magnets, ordered alloys and semimetals, every crystal of over 24 atoms, and those with Pr, Nd or a noble gas. Eleven electron barriers with those metals, seven of them Cr's, were then 0.77 eV off, or 0.43 without Cr on BN, which was 2.2 eV too low. Three more were stopped unfinished.", "properties": {"electron barrier": {"bar": "missed, with an error in a change of substrate of 0.63 eV, against a bar of 0.40 and 1.31 for predicting no change", "least_change_taken_as_resolved": "0.65 eV"}, "hole barrier": {"bar": "missed, with an error in a change of substrate of 0.80 eV, against a bar of 0.40 and 1.71 for predicting no change", "least_change_taken_as_resolved": "0.8 eV"}}, "failed": {"a barrier's change between two metals on one substrate": "an error of 0.44 eV, against a bar of 0.40 and 0.38 for predicting no change", "work of separation": "an error in a change of 1.04 J/m², against a bar of 0.45 and 0.54 for predicting no change"}}, "known_limit": "Against measurements of liquid metals on crystals with a gap, this method's works of separation did worse than predicting no change. They are those of ideal, clean faces, and can be many times the measured ones, above all on diamond, SiC and nitrides.", "warnings": ["Nothing tests how far the two crystals would react in time, or whether this interface could be grown. Other faces, endings or oxygen contents can give very different values."], "caution": "Some of these results are doubtful; see the notes after them.", "substrate": {"formula": "MoS2", "space_group": "P6_3/mmc", "lattice_lengths_A": [3.175, 3.175, 12.402], "face": "(0001)", "cells_in_the_ending": 1, "outer_planes_before_relaxing": "S, Mo at 1.6 Å", "on_the_relaxed_bare_face": "each element's outermost atom lies at a depth of 0.0 Å for S and 1.6 Å for Mo", "hse06_gap_eV": 1.45, "r2scan_rvv10_gap_without_spin_orbit_coupling_eV": 1.01, "spin_orbit_coupling_included": true, "bare_ionisation_energy_eV": 5.73, "bare_electron_affinity_eV": 4.29}, "film": {"formula": "Ti", "space_group": "P6_3/mmc", "lattice_lengths_A": [2.93, 2.93, 4.638], "face": "(10-11)", "cells_in_the_ending": 1, "outer_planes_before_relaxing": "Ti, Ti at 0.4 Å, Ti at 2.2 Å, Ti at 2.6 Å", "note": "The lattice lengths are the unstrained crystal's, and the bare levels the strained film's.", "bare_work_function_eV": 4.19}, "fit": "4 cells of Ti(10-11) on 7 of MoS₂(0001), with [11-2-3] along [1-100], in 61.1 Å² and 132 atoms; the film is strained by +1.3% and −2.6% in the plane and +1.0% along its normal", "values": {"electron_barrier_eV": 0.71, "hole_barrier_eV": 0.73, "work_of_separation_J_per_m2": 2.64, "shortest_distance_across_A": 2.34, "interface_dipole_eV": -0.81}, "standard_errors": {}, "definitions": {"electron_barrier_eV": "The substrate's conduction edge less the Fermi level.", "hole_barrier_eV": "The Fermi level less the substrate's valence edge.", "work_of_separation_J_per_m2": "The energy to part the interface into two relaxed slabs, with the film still strained.", "shortest_distance_across_A": "The shortest distance between an atom of the substrate and one of the film.", "interface_dipole_eV": "How far joining raises the film's levels against the substrate's, from where a common vacuum level puts them."}, "search": ["the learned potential PET-MAD, with D3's dispersion, relaxed 32 placings, and has a work of separation of 3.16 J/m² for this one", "MoS₂ ends, before relaxing and in one cell of its face, in S, Mo at 1.6 Å", "Ti ends, before relaxing and in one cell of its face, in Ti, Ti at 0.4 Å, Ti at 2.2 Å, Ti at 2.6 Å"], "other_endings": [], "bonding": "shortest distance across 2.34 Å (Ti–S, the film's atom first); contacts within 1.17 times their covalent radii and 0.7 Å of both atoms' shortest: Ti–S 34.4 per nm² at 2.34–2.46 Å", "structure": {"cell_A": [[0.0, 5.499, 0.0], [-11.112, -2.749, 0.0], [0.0, 0.0, 48.0]], "symbols": "S Mo S S Mo S S Mo S S Mo S S Mo S S Mo S S Mo S S Mo S S Mo S S Mo S S Mo S S Mo S S Mo S S Mo S S Mo S S Mo S S Mo S S Mo S S Mo S S Mo S S Mo S S Mo S S Mo S S Mo S S Mo S S Mo S S Mo S S Mo S Ti Ti Ti Ti Ti Ti Ti Ti Ti Ti Ti Ti Ti Ti Ti Ti Ti Ti Ti Ti Ti Ti Ti Ti Ti Ti Ti Ti Ti Ti Ti Ti Ti Ti Ti Ti Ti Ti Ti Ti Ti Ti Ti Ti Ti Ti Ti Ti", "substrate_atoms": 84, "positions_from_the_learned_potential_A": [[-7.94, 0.92, 6.73], [-9.53, 1.83, 8.29], [-7.94, 0.92, 9.85], [-9.52, 1.83, 12.9], [-7.94, 0.92, 14.45], [-9.52, 1.83, 16.01], [-7.94, 0.92, 19.1], [-9.52, 1.83, 20.65], [-7.94, 0.92, 22.21], [-9.51, 1.84, 25.14], [-7.93, 0.9, 26.66], [-9.51, 1.85, 28.38], [-4.76, 0.92, 6.73], [-6.35, 1.83, 8.29], [-4.76, 0.92, 9.85], [-6.35, 1.83, 12.9], [-4.76, 0.92, 14.45], [-6.35, 1.83, 16.01], [-4.76, 0.92, 19.1], [-6.35, 1.83, 20.65], [-4.76, 0.92, 22.21], [-6.34, 1.81, 25.14], [-4.76, 0.89, 26.68], [-6.34, 1.77, 28.37], [-6.35, 3.67, 6.73], [-7.94, -0.92, 8.29], [-6.35, 3.67, 9.85], [-7.94, -0.92, 12.9], [-6.35, 3.67, 14.45], [-7.94, -0.92, 16.01], [-6.35, 3.67, 19.1], [-7.94, -0.92, 20.65], [-6.35, 3.67, 22.21], [-7.92, -0.93, 25.14], [-6.33, 3.63, 26.67], [-7.89, -0.95, 28.36], [-1.59, 0.92, 6.73], [-3.18, 1.83, 8.29], [-1.59, 0.92, 9.85], [-3.17, 1.83, 12.9], [-1.59, 0.92, 14.45], [-3.17, 1.83, 16.01], [-1.59, 0.92, 19.1], [-3.17, 1.83, 20.65], [-1.59, 0.92, 22.21], [-3.17, 1.84, 25.16], [-1.58, 0.94, 26.67], [-3.2, 1.85, 28.4], [-3.18, 3.67, 6.73], [-4.76, -0.92, 8.29], [-3.18, 3.67, 9.85], [-4.76, -0.92, 12.9], [-3.17, 3.67, 14.45], [-4.76, -0.92, 16.01], [-3.17, 3.67, 19.1], [-4.76, -0.92, 20.65], [-3.17, 3.67, 22.21], [-4.75, -0.93, 25.15], [-3.17, 3.68, 26.68], [-4.76, -0.95, 28.4], [-9.53, -1.83, 6.73], [-0.0, 1.83, 8.29], [-9.53, -1.83, 9.85], [-0.0, 1.83, 12.9], [-9.52, -1.83, 14.45], [-0.0, 1.83, 16.01], [-9.52, -1.83, 19.1], [-0.0, 1.83, 20.65], [-9.52, -1.83, 22.21], [-11.11, -0.89, 25.15], [-9.52, -1.83, 26.66], [-11.1, -0.84, 28.37], [-0.0, 3.67, 6.73], [-1.59, 4.58, 8.29], [-0.0, 3.67, 9.85], [-1.59, 4.58, 12.9], [-0.0, 3.67, 14.45], [-1.59, 4.58, 16.01], [-0.0, 3.67, 19.1], [-1.59, 4.58, 20.65], [-0.0, 3.67, 22.21], [-1.59, 4.6, 25.15], [-11.11, 0.95, 26.67], [-1.58, 4.63, 28.41], [-8.37, 1.42, 41.27], [-9.12, -1.35, 40.95], [-7.26, 2.89, 39.22], [-8.04, 0.15, 38.86], [-8.99, -1.73, 36.92], [-9.75, 1.01, 36.62], [-7.92, -0.19, 34.69], [-8.66, 2.55, 34.54], [-9.76, -0.06, 32.21], [-7.35, -1.03, 32.2], [-8.89, 2.41, 31.99], [-9.53, -1.77, 29.88], [-0.03, 3.48, 41.27], [-0.78, 0.71, 40.95], [-10.04, 2.21, 39.22], [-10.81, -0.54, 38.86], [-0.66, 0.33, 36.92], [-1.42, 3.08, 36.62], [-10.7, -0.88, 34.69], [-0.26, 4.46, 34.41], [-1.45, 2.81, 32.29], [-0.14, 0.29, 32.09], [-11.1, 1.03, 30.0], [-1.57, 1.05, 29.9], [-2.81, 2.79, 41.27], [-3.56, 0.02, 40.95], [-1.71, 4.27, 39.22], [-2.48, 1.52, 38.86], [-3.44, -0.36, 36.92], [-4.2, 2.39, 36.62], [-2.37, 1.18, 34.69], [-3.1, 3.9, 34.46], [-4.09, 2.19, 32.44], [-2.57, -0.04, 32.1], [-3.16, 3.68, 29.96], [-4.75, 0.84, 29.97], [-5.59, 2.1, 41.27], [-6.34, -0.67, 40.95], [-4.49, 3.58, 39.22], [-5.26, 0.83, 38.86], [-6.21, -1.04, 36.92], [-6.98, 1.7, 36.62], [-5.15, 0.49, 34.69], [-5.9, 3.24, 34.46], [-6.56, 1.58, 32.32], [-4.87, -0.76, 32.26], [-6.32, 3.51, 29.96], [-7.96, 0.85, 29.92]], "relaxed_positions_A": [[-7.94, 0.92, 6.73], [-9.53, 1.83, 8.29], [-7.94, 0.92, 9.85], [-9.52, 1.83, 12.9], [-7.94, 0.92, 14.45], [-9.52, 1.83, 16.01], [-7.94, 0.92, 19.1], [-9.52, 1.83, 20.65], [-7.94, 0.92, 22.21], [-9.55, 1.88, 25.25], [-7.98, 0.95, 26.78], [-9.55, 1.9, 28.53], [-4.76, 0.92, 6.73], [-6.35, 1.83, 8.29], [-4.76, 0.92, 9.85], [-6.35, 1.83, 12.9], [-4.76, 0.92, 14.45], [-6.35, 1.83, 16.01], [-4.76, 0.92, 19.1], [-6.35, 1.83, 20.65], [-4.76, 0.92, 22.21], [-6.38, 1.84, 25.25], [-4.79, 0.92, 26.77], [-6.37, 1.8, 28.47], [-6.35, 3.67, 6.73], [-7.94, -0.92, 8.29], [-6.35, 3.67, 9.85], [-7.94, -0.92, 12.9], [-6.35, 3.67, 14.45], [-7.94, -0.92, 16.01], [-6.35, 3.67, 19.1], [-7.94, -0.92, 20.65], [-6.35, 3.67, 22.21], [-7.96, -0.89, 25.27], [-6.35, 3.67, 26.77], [-7.92, -0.9, 28.47], [-1.59, 0.92, 6.73], [-3.18, 1.83, 8.29], [-1.59, 0.92, 9.85], [-3.17, 1.83, 12.9], [-1.59, 0.92, 14.45], [-3.17, 1.83, 16.01], [-1.59, 0.92, 19.1], [-3.17, 1.83, 20.65], [-1.59, 0.92, 22.21], [-3.2, 1.86, 25.26], [-1.62, 0.96, 26.78], [-3.24, 1.85, 28.5], [-3.18, 3.67, 6.73], [-4.76, -0.92, 8.29], [-3.18, 3.67, 9.85], [-4.76, -0.92, 12.9], [-3.17, 3.67, 14.45], [-4.76, -0.92, 16.01], [-3.17, 3.67, 19.1], [-4.76, -0.92, 20.65], [-3.17, 3.67, 22.21], [-4.78, -0.91, 25.25], [-3.19, 3.69, 26.78], [-4.78, -0.93, 28.49], [-9.53, -1.83, 6.73], [-0.0, 1.83, 8.29], [-9.53, -1.83, 9.85], [0.0, 1.83, 12.9], [-9.52, -1.83, 14.45], [0.0, 1.83, 16.01], [-9.52, -1.83, 19.1], [0.0, 1.83, 20.65], [-9.52, -1.83, 22.21], [-11.14, -0.87, 25.26], [-9.56, -1.79, 26.78], [-11.15, -0.81, 28.49], [-0.0, 3.67, 6.73], [-1.59, 4.58, 8.29], [-0.0, 3.67, 9.85], [-1.59, 4.58, 12.9], [0.0, 3.67, 14.45], [-1.59, 4.58, 16.01], [0.0, 3.67, 19.1], [-1.59, 4.58, 20.65], [0.0, 3.67, 22.21], [-1.61, 4.63, 25.26], [-11.13, 0.98, 26.78], [-1.61, 4.63, 28.52], [-8.34, 1.2, 41.44], [-9.09, -1.57, 41.13], [-7.24, 2.68, 39.4], [-8.01, -0.07, 39.04], [-8.97, -1.94, 37.1], [-9.73, 0.8, 36.8], [-7.9, -0.41, 34.87], [-8.67, 2.31, 34.74], [-9.6, 0.14, 32.38], [-7.11, -0.94, 32.37], [-8.8, 2.75, 32.24], [-9.56, -1.68, 29.96], [-0.01, 3.26, 41.44], [-0.76, 0.49, 41.13], [-10.02, 1.99, 39.4], [-10.79, -0.76, 39.04], [-0.63, 0.12, 37.1], [-1.4, 2.86, 36.8], [-10.68, -1.1, 34.87], [-0.25, 4.28, 34.46], [-1.51, 2.68, 32.39], [-0.01, 0.36, 32.19], [-11.14, 1.04, 30.12], [-1.62, 1.01, 29.97], [-2.79, 2.58, 41.44], [-3.54, -0.19, 41.13], [-1.68, 4.05, 39.4], [-2.46, 1.31, 39.04], [-3.41, -0.57, 37.1], [-4.17, 2.17, 36.8], [-2.35, 0.97, 34.87], [-3.07, 3.71, 34.65], [-4.03, 1.93, 32.71], [-2.33, -0.24, 32.34], [-3.19, 3.67, 30.01], [-4.81, 0.84, 30.06], [-5.57, 1.89, 41.44], [-6.32, -0.88, 41.13], [-4.46, 3.36, 39.4], [-5.23, 0.62, 39.04], [-6.19, -1.26, 37.1], [-6.95, 1.49, 36.8], [-5.12, 0.28, 34.87], [-5.88, 3.04, 34.61], [-6.49, 1.6, 32.35], [-4.73, -0.98, 32.33], [-6.34, 3.57, 30.0], [-7.95, 0.95, 30.01]], "largest_force_eV_per_A": 0.065}, "notes_on_the_results": {"warnings": ["The joined cell has rearranged, moving an atom of Ti in Ti by 2.0 Å, and another search could end elsewhere.", "In the joined cell, through much of the slab of Ti, some distances between neighbours have changed by about 0.5 Å beyond any strain, so it may no longer have the structure that is named."]}, "run_times": ["structure search with the learned potential PET-MAD and D3 (132 atoms): 230 s on 16 vCPUs (AMD EPYC).", "r²SCAN+rVV10 potentials and edges of a bulk crystal in our DFT code (6 atoms): 5 s on 16 vCPUs (Intel Xeon).", "HSE06 band edges of a bulk crystal in our DFT code (6 atoms): 6 s on 16 vCPUs (AMD EPYC).", "r²SCAN+rVV10 relaxation of a slab in our DFT code, 3 runs (48 to 132 atoms): 64 to 612 s each on 16 vCPUs (AMD EPYC).", "r²SCAN+rVV10 single point of a slab in our DFT code (132 atoms): 187 s on 60 vCPUs (Intel Xeon).", "r²SCAN+rVV10 single point of a slab in our DFT code, 2 runs (48 to 84 atoms): 81 to 148 s each on 16 vCPUs (AMD EPYC, Intel Xeon)."]}